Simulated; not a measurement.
{"material": "P6₃/mmc K₃Sb(0001) on P-3m1 Hf₂N₂S(0001)", "family": "junctions of semiconductors and insulators", "design": {"substrate": "Hf2N2S", "film": "K3Sb", "fit": 1}, "method": "One abrupt interface between two stoichiometric slabs in vacuum, at 0 K, with the film strained to the substrate. Indices are on the axes of each space group's standard setting. Each crystal was relaxed beforehand in r²SCAN+rVV10 in VASP. The learned potential PET-MAD ranked its faces and endings, and with D3 chose the arrangement, and but for magnetic metals and some other magnets set the film's thinning and inner displacements and each slab's far face, which DFT holds as they are. r²SCAN+rVV10 in our DFT code (PAW, 480 eV, dipole correction) relaxed up to 6 Å on each side of the interface, and the same atoms of each slab alone, for up to three pairs of endings. The values are those of the pair with the highest work of separation less the cost of its two cuts, which is the potential's less what the bare slabs gain in DFT. Band edges are those of the unstrained bulk crystals in HSE06, plus any spin–orbit shift from r²SCAN in VASP, lined up by the atoms' potentials in each slab's middle, and followed to the interface along any field there.", "check_against_measurements": {"summary": "The valence offsets were compared with published measurements on 103 pairs, whatever face was measured, and the conduction offsets on 40, many of them derived from measured gaps. They were 0.91 and 0.93 eV off (root mean square). Half of the valence offsets were within 0.38 eV, but 19 missed by over 1 eV, and the worst by 3.9 eV. Sorted afterwards, those with a face that is said to be made neutral by a partly filled plane, or with a warning of a field, did no better than predicting no change, and those with a gap of over 6 eV were about 1.2 eV off. The work and the dipole are unchecked. About a fifth of the library was added after this comparison: most of its magnets, ordered alloys and semimetals, every crystal of over 24 atoms, and those with Pr, Nd or a noble gas.", "properties": {"valence offset": {"bar": "missed, with a mean error in a change of 0.92 eV, against a bar of 0.35 and 1.76 for predicting no change", "least_change_taken_as_resolved": "0.95 eV"}, "conduction offset": {"bar": "missed, with a mean error in a change of 0.70 eV, against a bar of 0.35 and 1.42 for predicting no change", "least_change_taken_as_resolved": "0.95 eV"}}}, "warnings": ["Nothing tests how far the two crystals would react in time, or whether this interface could be grown. Other faces, endings or oxygen contents can give very different values."], "caution": "Some of these results are doubtful; see the notes after them.", "substrate": {"formula": "Hf2N2S", "space_group": "P-3m1", "lattice_lengths_A": [3.571, 3.571, 6.394], "face": "(0001)", "cells_in_the_ending": 1, "outer_planes_before_relaxing": "N, Hf at 0.4 Å, S at 2.3 Å", "on_the_relaxed_bare_face": "each element's outermost atom lies at a depth of 0.0 Å for N, 0.5 Å for Hf and 2.4 Å for S", "hse06_gap_eV": 1.75, "r2scan_rvv10_gap_without_spin_orbit_coupling_eV": 1.18, "spin_orbit_coupling_included": true, "bare_ionisation_energy_eV": 6.06, "bare_electron_affinity_eV": 4.31}, "film": {"formula": "K3Sb", "space_group": "P6_3/mmc", "lattice_lengths_A": [6.03, 6.03, 10.693], "face": "(0001)", "cells_in_the_ending": 1, "outer_planes_before_relaxing": "K, KSb at 1.8 Å", "on_the_relaxed_bare_face": "each element's outermost atom lies at a depth of 0.0 Å for K and 1.7 Å for Sb", "note": "The lattice lengths are the unstrained crystal's, and the bare levels the strained film's.", "hse06_gap_eV": 0.87, "r2scan_rvv10_gap_without_spin_orbit_coupling_eV": 0.79, "spin_orbit_coupling_included": true, "bare_ionisation_energy_eV": 2.74, "bare_electron_affinity_eV": 1.87}, "fit": "1 cell of K₃Sb(0001) on 3 of Hf₂N₂S(0001), with [2-1-10] along [1-100], in 33.1 Å² and 80 atoms; the film is strained by +2.6% and +2.6% in the plane and −0.7% along its normal", "values": {"valence_offset_eV": 1.39, "conduction_offset_eV": 0.51, "work_of_separation_J_per_m2": 0.36, "shortest_distance_across_A": 3.25, "interface_dipole_eV": -1.93, "alignment": "staggered (type II), with the lower conduction edge in Hf₂N₂S and the higher valence edge in K₃Sb"}, "standard_errors": {"valence_offset_eV": 0.2, "conduction_offset_eV": 0.2, "interface_dipole_eV": 0.2}, "definitions": {"valence_offset_eV": "The film's valence edge less the substrate's.", "conduction_offset_eV": "The film's conduction edge less the substrate's.", "work_of_separation_J_per_m2": "The energy to part the interface into two relaxed slabs, with the film still strained.", "shortest_distance_across_A": "The shortest distance between an atom of the substrate and one of the film.", "interface_dipole_eV": "How far joining raises the film's levels against the substrate's, from where a common vacuum level puts them.", "standard_errors": "Rough allowances for tied endings, a field in a slab, charge in r²SCAN's bands or a semimetal's gap on the k-mesh. They aren't statistical, and leave out the method's own error."}, "search": ["the learned potential PET-MAD, with D3's dispersion, relaxed 32 placings, and has a work of separation of 0.50 J/m² for this one", "Hf₂N₂S ends, before relaxing and in one cell of its face, in N, Hf at 0.4 Å, S at 2.3 Å", "K₃Sb ends, before relaxing and in one cell of its face, in K, KSb at 1.8 Å"], "other_endings": [], "bonding": "shortest distance across 3.25 Å (K–N, the film's atom first); contacts within 1.17 times their covalent radii and 0.7 Å of both atoms' shortest: K–Hf 9.1 per nm² at 3.76–3.79 Å", "structure": {"cell_A": [[0.0, 6.185, 0.0], [-5.356, -3.092, 0.0], [0.0, 0.0, 64.8]], "symbols": "N Hf S Hf N N Hf S Hf N N Hf S Hf N N Hf S Hf N N Hf S Hf N N Hf S Hf N N Hf S Hf N N Hf S Hf N N Hf S Hf N N Hf S Hf N N Hf S Hf N N Hf S Hf N K K Sb K K K Sb K K K Sb K K K Sb K K K Sb K", "substrate_atoms": 60, "positions_from_the_learned_potential_A": [[-3.57, 2.06, 6.52], [-1.79, 1.03, 7.05], [-3.57, 0.0, 8.95], [-3.57, 2.06, 10.83], [-1.79, 1.03, 11.28], [-3.57, 2.06, 13.0], [-1.79, 1.03, 13.45], [-3.57, -0.0, 15.34], [-3.57, 2.06, 17.23], [-1.79, 1.03, 17.67], [-3.57, 2.06, 19.39], [-1.79, 1.03, 19.84], [-3.57, -0.0, 21.73], [-3.57, 2.06, 23.62], [-1.79, 1.03, 24.07], [-3.57, 2.06, 25.79], [-1.79, 1.03, 26.21], [-3.57, -0.0, 28.14], [-3.57, 2.07, 29.97], [-1.81, 1.0, 30.59], [-0.0, 2.06, 6.52], [-3.57, -2.06, 7.05], [-5.35, -3.09, 8.95], [-0.0, 2.06, 10.83], [-3.57, -2.06, 11.28], [-0.0, 2.06, 13.0], [-3.57, -2.06, 13.45], [0.0, 0.0, 15.34], [-0.0, 2.06, 17.23], [-3.57, -2.06, 17.67], [-0.0, 2.06, 19.39], [-3.57, -2.06, 19.84], [0.0, 0.0, 21.73], [-0.0, 2.06, 23.62], [-3.57, -2.06, 24.07], [-0.0, 2.06, 25.79], [-3.57, -2.06, 26.21], [-0.0, 6.18, 28.15], [-0.01, 2.06, 29.97], [-3.58, -2.03, 30.58], [-1.79, -1.03, 6.52], [-0.0, 4.12, 7.05], [-1.78, 3.1, 8.95], [-1.79, -1.03, 10.83], [-0.0, 4.12, 11.28], [-1.79, 5.15, 13.0], [-0.0, 4.12, 13.45], [-1.79, 3.09, 15.34], [-1.79, 5.15, 17.23], [-0.0, 4.12, 17.67], [-1.79, 5.15, 19.39], [-0.0, 4.12, 19.84], [-1.79, 3.09, 21.73], [-1.79, 5.15, 23.62], [-0.0, 4.12, 24.07], [-1.78, 5.15, 25.79], [-5.35, 1.03, 26.21], [-1.79, 3.09, 28.15], [-1.78, 5.15, 29.97], [-5.32, 1.02, 30.59], [-3.55, 0.06, 58.28], [-5.34, -3.04, 56.5], [-1.76, 3.16, 56.58], [-3.57, 0.05, 54.73], [-1.77, 3.15, 52.99], [-5.34, -3.03, 51.21], [-3.56, 0.06, 51.21], [-1.77, 3.15, 49.42], [-3.56, 0.06, 47.68], [-5.34, -3.03, 45.89], [-1.77, 3.15, 45.89], [-3.56, 0.06, 44.11], [-1.77, 3.15, 42.37], [-5.34, -3.03, 40.59], [-3.56, 0.06, 40.59], [-1.77, 3.15, 38.8], [-3.55, 0.06, 36.89], [-5.34, -3.04, 34.8], [-1.77, 3.15, 35.37], [-3.57, 0.05, 33.11]], "relaxed_positions_A": [[-3.57, 2.06, 6.52], [-1.79, 1.03, 7.05], [-3.57, 0.0, 8.95], [-3.57, 2.06, 10.83], [-1.79, 1.03, 11.28], [-3.57, 2.06, 13.0], [-1.79, 1.03, 13.45], [-3.57, 0.0, 15.34], [-3.57, 2.06, 17.23], [-1.79, 1.03, 17.67], [-3.57, 2.06, 19.39], [-1.79, 1.03, 19.84], [-3.57, 0.0, 21.73], [-3.57, 2.06, 23.62], [-1.79, 1.03, 24.07], [-3.57, 2.06, 25.8], [-1.79, 1.03, 26.21], [-3.57, -0.0, 28.16], [-3.57, 2.08, 30.0], [-1.81, 1.0, 30.59], [-0.0, 2.06, 6.52], [-3.57, -2.06, 7.05], [-5.35, -3.09, 8.95], [-0.0, 2.06, 10.83], [-3.57, -2.06, 11.28], [0.0, 2.06, 13.0], [-3.57, -2.06, 13.45], [0.0, 0.0, 15.34], [0.0, 2.06, 17.23], [-3.57, -2.06, 17.67], [0.0, 2.06, 19.39], [-3.57, -2.06, 19.84], [0.0, 0.0, 21.73], [0.0, 2.06, 23.62], [-3.57, -2.06, 24.07], [-0.0, 2.06, 25.8], [-3.57, -2.06, 26.21], [0.0, 6.18, 28.17], [-0.01, 2.06, 30.0], [-3.58, -2.03, 30.59], [-1.79, -1.03, 6.52], [-0.0, 4.12, 7.05], [-1.78, 3.1, 8.95], [-1.79, -1.03, 10.83], [0.0, 4.12, 11.28], [-1.79, 5.15, 13.0], [0.0, 4.12, 13.45], [-1.79, 3.09, 15.34], [-1.79, 5.15, 17.23], [0.0, 4.12, 17.67], [-1.79, 5.15, 19.39], [0.0, 4.12, 19.84], [-1.79, 3.09, 21.73], [-1.79, 5.15, 23.62], [0.0, 4.12, 24.07], [-1.78, 5.15, 25.8], [-5.35, 1.03, 26.21], [-1.78, 3.09, 28.18], [-1.77, 5.14, 30.0], [-5.32, 1.02, 30.59], [-3.55, 0.06, 58.1], [-5.34, -3.04, 56.32], [-1.75, 3.16, 56.39], [-3.56, 0.05, 54.54], [-1.77, 3.15, 52.8], [-5.34, -3.03, 51.02], [-3.56, 0.06, 51.02], [-1.77, 3.15, 49.24], [-3.55, 0.06, 47.49], [-5.34, -3.04, 45.71], [-1.76, 3.15, 45.71], [-3.56, 0.06, 43.93], [-1.77, 3.15, 42.18], [-5.34, -3.03, 40.4], [-3.56, 0.06, 40.4], [-1.77, 3.15, 38.62], [-3.55, 0.06, 36.83], [-5.35, -3.04, 34.79], [-1.77, 3.14, 35.11], [-3.57, 0.04, 33.15]], "largest_force_eV_per_A": 0.03}, "notes_on_the_results": {"warnings": ["In r²SCAN's narrower gaps the two crystals' bands overlap, so charge that passes between them may make the offsets too small."]}, "run_times": ["structure search with the learned potential PET-MAD and D3 (80 atoms): 112 s on 16 vCPUs (Intel Xeon).", "r²SCAN+rVV10 potentials and edges of a bulk crystal in our DFT code, 2 runs (5 to 8 atoms): 5 to 6 s each on 16 vCPUs (AMD EPYC).", "HSE06 band edges of a bulk crystal in our DFT code, 2 runs (5 to 8 atoms): 7 to 23 s each on 16 vCPUs (AMD EPYC, Intel Xeon).", "r²SCAN+rVV10 relaxation of a slab in our DFT code, 3 runs (20 to 80 atoms): 37 to 380 s each on 16 vCPUs (Intel Xeon).", "r²SCAN+rVV10 single point of a slab in our DFT code, 3 runs (20 to 80 atoms): 13 to 279 s each on 16 vCPUs (AMD EPYC, Intel Xeon)."]}